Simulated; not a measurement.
{"formula": "Mg3PdO2(BO3)2", "space_group": "C2/m", "property": "Bader charges", "method": {"name": "r²SCAN, with Bader's analysis of the density", "program": "our DFT code", "known_error": "In our tests on over 100 crystals, our DFT code's and VASP's mean charges of an element differed by 0.01 e in the median, and by about 0.3 e at most, in perchlorates, where our DFT code's match a calculation with all the electrons."}, "notes": ["Sites are numbered by element in the order of the structure's list, and are given only where an element's atoms differ by 0.05 e or more.", "A Bader charge is not an oxidation state: in a salt it's usually smaller, and in an alloy it also counts how the atoms share the space.", "Our own script averages the atoms' charges, and gives any maximum of the density on a bond between two like atoms of a non-metal or metalloid to those atoms.", "The remaining notes are on the crystal's structure and ground state.", "In our tests on compounds of Rh, Ir, Pd, Pt or Au with oxygen or a halogen, the gap in r²SCAN was typically 30 to 50% narrower than HSE06's, which may itself be too wide."], "structure": {"cell": {"a": 16.832, "b": 3.09, "c": 5.203, "beta": 90.39}, "sites": [["Mg", "2a", 0, 0, 0], ["Mg", "4i", 0.1847, 0, 0.3356], ["Pd", "2d", 0, 0.5, 0.5], ["B", "4i", 0.3508, 0, 0.1585], ["O", "4i", 0.0591, 0, 0.3428], ["O", "4i", 0.3086, 0, 0.3801], ["O", "4i", 0.3227, 0, 0.9169], ["O", "4i", 0.4362, 0, 0.1715]], "relaxed_in": "r²SCAN", "starting_structure": "a guess, made by putting other elements into another crystal's structure, and relaxing or resizing it with learned potentials"}, "values": {"mean_charges_e": {"Mg": 1.77, "Pd": 1.47, "B": 2.41, "O": -1.45}, "charges_of_unlike_sites_e": {"O1": -1.08, "O2": -1.68, "O3": -1.62, "O4": -1.43}, "mean_basin_volumes_Å3": {"Mg": 4.6, "Pd": 11.0, "B": 1.5, "O": 13.4}}, "ground_state": {"method": "r²SCAN", "program": "our DFT code", "energy_above_hull_meV_per_atom": 0, "magnetic_order": "none"}, "run_times": {"this_property": ["Our DFT code, r²SCAN single point with Bader charges (14 atoms, 288 k-points): 24 s on 4 vCPUs (AMD EPYC)."]}}